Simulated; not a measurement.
{"material": "R-3c Ti₂O₃(0001) on P-3m1 SnSe₂(0001)", "family": "metals on semiconductors and insulators", "design": {"substrate": "SnSe2", "film": "Ti2O3", "fit": 1}, "method": "One abrupt interface between two stoichiometric slabs in vacuum, at 0 K, with the film strained to the substrate. Indices are on the axes of each space group's standard setting. Each crystal was relaxed beforehand in r²SCAN+rVV10 in VASP. The learned potential PET-MAD ranked its faces and endings, and with D3 chose the arrangement, and but for magnetic metals and some other magnets set the film's thinning and inner displacements and each slab's far face, which DFT holds as they are. r²SCAN+rVV10 in our DFT code (PAW, 480 eV, dipole correction) relaxed up to 6 Å on each side of the interface, and the same atoms of each slab alone, for up to three pairs of endings. The values are those of the pair with the highest work of separation less the cost of its two cuts, which is the potential's less what the bare slabs gain in DFT. That pair's bare film is then compared, by its shape, with a table, made once beforehand, of the substrates that this library's calculations relaxed for the same cut of its face. Here the most like of them lies clearly above the lowest in a cell that tiles this one, of those with no more paired anions. So the film is also started from that lowest slab, strained to fit, and relaxed and run in the same way as the search's. It ends 0.20 J/m² lower, so the work of separation, the film's bare levels and the dipole are that film's. Band edges are those of the unstrained bulk crystals in HSE06, plus any spin–orbit shift, lined up by the atoms' potentials in each slab's middle, and followed to the interface along any field there. The spin–orbit shifts of SnSe₂ are from r²SCAN in VASP.", "check_against_measurements": {"summary": "The barriers were compared with published measurements on 249 pairs, whatever face was measured and with a pair's two barriers related by its measured gap, and were 0.45 eV off for electrons and 0.53 for holes (root mean square), with the largest misses on wide gaps. Their differences between two substrates under one metal beat predicting none, though for electrons only narrowly without the gaps of over 5 eV, but those between two metals on one substrate didn't: they were 0.44 eV off against 0.38, though 70% of those measured at 0.2 eV or more had the right sign. The works were compared with those of 62 pairs, mostly from liquid drops on ceramics or glass and then raised by 28% (the median by which the solid metals' calculated surface energies exceed their liquids' measured surface tensions), and were 0.76 J/m² too high on average, most of all on nitrides, SiC and diamond, and their differences were worse than predicting none (1.04 against 0.54 J/m²). The dipole is unchecked. Where two metals' barriers were calculated to differ by 0.65 eV or more, the measured difference was typically a third of that, so a ranking of metals is the calculation's, and may not hold in real contacts. The 25 electron barriers that were calculated at 0.6 eV or less, with 1.5 eV or more for holes, were 0.5 eV too low on average. About a fifth of the library was added after this comparison: most of its magnets, ordered alloys and semimetals, every crystal of over 24 atoms, and those with Pr, Nd or a noble gas. Eleven electron barriers with those metals, seven of them Cr's, were then 0.77 eV off, or 0.43 without Cr on BN, which was 2.2 eV too low. Three more were stopped unfinished.", "properties": {"electron barrier": {"bar": "missed, with an error in a change of substrate of 0.63 eV, against a bar of 0.40 and 1.31 for predicting no change", "least_change_taken_as_resolved": "0.65 eV"}, "hole barrier": {"bar": "missed, with an error in a change of substrate of 0.80 eV, against a bar of 0.40 and 1.71 for predicting no change", "least_change_taken_as_resolved": "0.8 eV"}}, "failed": {"a barrier's change between two metals on one substrate": "an error of 0.44 eV, against a bar of 0.40 and 0.38 for predicting no change", "work of separation": "an error in a change of 1.04 J/m², against a bar of 0.45 and 0.54 for predicting no change"}}, "known_limit": "Against measurements of liquid metals on crystals with a gap, this method's works of separation did worse than predicting no change. They are those of ideal, clean faces, and can be many times the measured ones, above all on diamond, SiC and nitrides.", "warnings": ["Nothing tests how far the two crystals would react in time, or whether this interface could be grown. Other faces, endings or oxygen contents can give very different values."], "caution": "Some of these results are doubtful; see the notes after them.", "substrate": {"formula": "SnSe2", "space_group": "P-3m1", "lattice_lengths_A": [3.835, 3.835, 6.22], "face": "(0001)", "cells_in_the_ending": 1, "outer_planes_before_relaxing": "Se, Sn at 1.6 Å", "on_the_relaxed_bare_face": "each element's outermost atom lies at a depth of 0.0 Å for Se and 1.6 Å for Sn", "hse06_gap_eV": 1.25, "r2scan_rvv10_gap_without_spin_orbit_coupling_eV": 0.89, "spin_orbit_coupling_included": true, "bare_ionisation_energy_eV": 6.45, "bare_electron_affinity_eV": 5.2}, "film": {"formula": "Ti2O3", "space_group": "R-3c", "lattice_lengths_A": [5.09, 5.09, 13.769], "face": "(0001)", "cells_in_the_ending": 1, "outer_planes_before_relaxing": "Ti, O₃ at 1.0 Å, Ti at 2.0 Å, Ti at 2.3 Å", "on_the_relaxed_bare_face": "each element's outermost atom lies at a depth of 0.0 Å for Ti and 0.2 Å for O", "note": "The lattice lengths are the unstrained crystal's, and the bare levels the strained film's.", "bare_work_function_eV": 3.92}, "fit": "4 cells of Ti₂O₃(0001) on 7 of SnSe₂(0001), with [1-210] along [5-4-10], in 89.1 Å² and 204 atoms; the film is strained by −0.3% and −0.3% in the plane and +0.5% along its normal", "values": {"electron_barrier_eV": 0.17, "hole_barrier_eV": 1.09, "work_of_separation_J_per_m2": null, "shortest_distance_across_A": 2.32, "interface_dipole_eV": -1.44}, "standard_errors": {"electron_barrier_eV": 0.2, "hole_barrier_eV": 0.2, "interface_dipole_eV": 0.2}, "definitions": {"electron_barrier_eV": "The substrate's conduction edge less the Fermi level.", "hole_barrier_eV": "The Fermi level less the substrate's valence edge.", "work_of_separation_J_per_m2": "The energy to part the interface into two relaxed slabs, with the film still strained.", "shortest_distance_across_A": "The shortest distance between an atom of the substrate and one of the film.", "interface_dipole_eV": "How far joining raises the film's levels against the substrate's, from where a common vacuum level puts them.", "standard_errors": "Rough allowances for tied endings, a field in a slab, charge in r²SCAN's bands or a semimetal's gap on the k-mesh. They aren't statistical, and leave out the method's own error."}, "search": ["SnSe₂ ends, before relaxing and in one cell of its face, in Se, Sn at 1.6 Å", "Ti₂O₃ ends, before relaxing and in one cell of its face, in Ti, O₃ at 1.0 Å, Ti at 2.0 Å, Ti at 2.3 Å"], "other_endings": [], "bonding": "shortest distance across 2.32 Å (Ti–Se, the film's atom first); contacts within 1.17 times their covalent radii and 0.7 Å of both atoms' shortest: Ti–Se 7.9 per nm² at 2.32–2.64 Å", "structure": {"cell_A": [[-1.917, 9.962, 0.0], [-7.669, -6.642, 0.0], [0.0, 0.0, 50.4]], "symbols": "Se Sn Se Se Sn Se Se Sn Se Se Sn Se Se Sn Se Se Sn Se Se Sn Se Se Sn Se Se Sn Se Se Sn Se Se Sn Se Se Sn Se Se Sn Se Se Sn Se Se Sn Se Se Sn Se Se Sn Se Se Sn Se Se Sn Se Se Sn Se Se Sn Se Se Sn Se Se Sn Se Se Sn Se Se Sn Se Se Sn Se Se Sn Se Se Sn Se Ti O O O Ti Ti O O O Ti Ti O O O Ti Ti O O O Ti Ti O O O Ti Ti O O O Ti Ti O O O Ti Ti O O O Ti Ti O O O Ti Ti O O O Ti Ti O O O Ti Ti O O O Ti Ti O O O Ti Ti O O O Ti Ti O O O Ti Ti O O O Ti Ti O O O Ti Ti O O O Ti Ti O O O Ti Ti O O O Ti Ti O O O Ti Ti O O O Ti Ti O O O Ti Ti O O O Ti", "substrate_atoms": 84, "positions_from_the_learned_potential_A": [[-3.83, -2.21, 6.94], [-5.74, -3.32, 8.51], [-5.75, -1.1, 10.08], [-3.83, -2.21, 13.11], [-5.75, -3.32, 14.69], [-5.75, -1.11, 16.26], [-3.83, -2.21, 19.33], [-5.75, -3.32, 20.91], [-5.75, -1.11, 22.48], [-3.82, -2.23, 25.41], [-5.82, -3.29, 26.87], [-5.76, -1.28, 28.66], [-5.74, 1.11, 6.94], [-7.66, 0.0, 8.51], [-7.66, 2.22, 10.08], [-5.75, 1.11, 13.11], [-7.67, 0.0, 14.69], [-7.67, 2.21, 16.26], [-5.75, 1.11, 19.33], [-7.67, 0.0, 20.91], [-7.67, 2.21, 22.48], [-5.72, 1.04, 25.38], [-7.65, -0.06, 26.88], [-7.66, 2.18, 28.6], [-1.91, 1.11, 6.94], [-3.83, 0.0, 8.51], [-3.83, 2.22, 10.08], [-1.92, 1.11, 13.11], [-3.83, 0.0, 14.69], [-3.83, 2.21, 16.26], [-1.92, 1.11, 19.33], [-3.83, 0.0, 20.91], [-3.83, 2.21, 22.48], [-1.92, 1.16, 25.36], [-3.74, 0.03, 26.89], [-3.8, 2.02, 28.75], [-3.83, 4.43, 6.94], [-5.74, 3.32, 8.51], [-5.75, 5.54, 10.08], [-3.83, 4.43, 13.11], [-5.75, 3.32, 14.69], [-5.75, 5.53, 16.26], [-3.83, 4.43, 19.33], [-5.75, 3.32, 20.91], [-5.75, 5.53, 22.48], [-3.76, 4.38, 25.36], [-5.71, 3.34, 26.9], [-5.58, 5.58, 28.68], [-7.66, 4.43, 6.94], [-9.58, 3.32, 8.51], [-7.66, -4.42, 10.08], [-7.67, 4.43, 13.11], [0.0, 0.0, 14.69], [-7.67, -4.43, 16.26], [-7.67, 4.43, 19.33], [0.0, 0.0, 20.91], [-7.67, -4.43, 22.48], [-7.62, 4.45, 25.37], [-0.03, 0.01, 26.89], [-7.49, -4.34, 28.74], [-7.66, -2.21, 6.94], [-1.91, 3.32, 8.51], [-1.91, 5.54, 10.08], [-7.67, -2.21, 13.11], [-1.92, 3.32, 14.69], [-1.92, 5.53, 16.26], [-7.67, -2.21, 19.33], [-1.92, 3.32, 20.91], [-1.92, 5.53, 22.48], [-7.73, -2.27, 25.35], [-1.91, 3.3, 27.07], [-2.06, 5.6, 28.74], [-1.91, 7.75, 6.94], [-3.83, 6.64, 8.51], [-1.91, -1.1, 10.08], [-1.92, 7.75, 13.11], [-3.83, 6.64, 14.69], [-1.92, -1.11, 16.26], [-1.92, 7.75, 19.33], [-3.83, 6.64, 20.91], [-1.92, -1.11, 22.48], [-1.96, 7.75, 25.38], [-3.82, 6.53, 26.88], [-2.02, -1.02, 28.67], [-5.71, -0.03, 43.46], [-6.39, 3.24, 42.95], [-7.33, 0.59, 42.96], [-9.16, 2.73, 42.96], [-3.79, -2.24, 41.91], [-7.63, 2.19, 41.77], [-6.01, 1.69, 40.67], [-4.07, -0.62, 40.67], [-7.05, -1.15, 40.66], [-5.71, -0.03, 39.64], [-3.8, -2.24, 39.38], [-4.51, 1.02, 38.35], [-5.41, -1.6, 38.35], [-7.22, 0.49, 38.35], [-7.63, 2.19, 37.35], [-5.71, -0.03, 37.04], [-8.84, 1.14, 36.04], [-7.93, 3.75, 36.05], [-6.12, 1.66, 36.04], [-3.8, -2.24, 35.03], [-7.63, 2.19, 34.72], [-7.36, 0.44, 33.74], [-4.51, 1.12, 33.77], [-5.32, -1.68, 33.77], [-5.69, -0.09, 32.62], [-3.8, -2.24, 32.47], [-7.0, -1.14, 31.55], [-6.01, 1.57, 31.53], [-4.12, -0.5, 31.47], [-7.63, 2.19, 30.93], [-2.84, 8.27, 43.46], [-1.59, 1.58, 42.95], [-2.54, -1.07, 42.96], [-4.37, 1.07, 42.96], [-8.58, -0.58, 41.91], [-2.84, 0.53, 41.77], [-1.22, 0.03, 40.67], [-8.87, 1.04, 40.67], [-4.17, 7.16, 40.66], [-2.83, 8.27, 39.64], [-8.59, -0.58, 39.38], [-9.3, 2.68, 38.35], [-2.54, 6.71, 38.35], [-2.43, -1.17, 38.35], [-2.84, 0.52, 37.35], [-2.84, 8.27, 37.04], [-4.04, -0.52, 36.04], [-3.14, 2.09, 36.05], [-1.33, 0.0, 36.04], [-8.59, -0.57, 35.05], [-2.85, 0.53, 34.74], [-2.55, -1.2, 33.76], [-9.27, 2.82, 33.73], [-2.44, 6.66, 33.77], [-2.91, 8.29, 32.62], [-8.64, -0.6, 32.47], [-4.05, 7.13, 31.47], [-1.25, -0.01, 31.55], [-8.98, 1.09, 31.54], [-2.83, 0.49, 30.62], [-1.88, 3.29, 43.46], [-2.55, 6.56, 42.95], [-3.5, 3.91, 42.96], [-5.33, 6.05, 42.96], [-7.62, -5.56, 41.91], [-3.8, 5.51, 41.77], [-2.18, 5.01, 40.67], [-7.91, -3.94, 40.67], [-3.21, 2.17, 40.66], [-1.87, 3.29, 39.64], [-7.63, -5.56, 39.38], [-8.34, -2.3, 38.35], [-1.58, 1.72, 38.35], [-3.39, 3.81, 38.35], [-3.8, 5.51, 37.35], [-1.88, 3.29, 37.04], [-5.0, 4.46, 36.04], [-4.1, 7.08, 36.05], [-2.29, 4.98, 36.04], [-7.62, -5.57, 35.05], [-3.79, 5.51, 34.74], [-3.52, 3.74, 33.79], [-8.34, -2.15, 33.79], [-1.45, 1.65, 33.79], [-1.88, 3.3, 32.67], [-7.63, -5.51, 32.48], [-3.04, 2.12, 31.63], [-2.31, 4.89, 31.62], [-7.95, -3.77, 31.63], [-3.84, 5.52, 30.61], [-6.67, 4.95, 43.46], [-5.43, -1.74, 42.95], [-6.37, -4.4, 42.96], [-8.2, -2.25, 42.96], [-4.75, 2.74, 41.91], [-6.67, -2.79, 41.77], [-5.05, -3.29, 40.67], [-5.03, 4.36, 40.67], [-8.01, 3.84, 40.66], [-6.67, 4.95, 39.64], [-4.76, 2.74, 39.38], [-5.47, 6.0, 38.35], [-6.37, 3.38, 38.35], [-6.26, -4.49, 38.35], [-6.67, -2.8, 37.35], [-6.67, 4.95, 37.04], [-7.88, -3.84, 36.04], [-6.97, -1.23, 36.05], [-5.16, -3.32, 36.04], [-4.77, 2.73, 35.05], [-6.68, -2.8, 34.74], [-6.35, -4.55, 33.77], [-5.44, 6.13, 33.76], [-6.26, 3.29, 33.73], [-6.63, 5.01, 32.62], [-4.71, 2.71, 32.48], [-7.91, 3.91, 31.53], [-5.15, -3.39, 31.47], [-5.07, 4.4, 31.55], [-6.65, -2.76, 30.62]], "relaxed_positions_A": [[-3.83, -2.21, 6.94], [-5.74, -3.32, 8.51], [-5.75, -1.1, 10.08], [-3.83, -2.21, 13.11], [-5.75, -3.32, 14.69], [-5.75, -1.11, 16.26], [-3.83, -2.21, 19.33], [-5.75, -3.32, 20.91], [-5.75, -1.11, 22.48], [-3.83, -2.24, 25.48], [-5.79, -3.31, 26.98], [-5.8, -1.3, 28.78], [-5.74, 1.11, 6.94], [-7.66, 0.0, 8.51], [-7.66, 2.22, 10.08], [-5.75, 1.11, 13.11], [-7.67, 0.0, 14.69], [-7.67, 2.21, 16.26], [-5.75, 1.11, 19.33], [-7.67, 0.0, 20.91], [-7.67, 2.21, 22.48], [-5.75, 1.02, 25.46], [-7.67, -0.07, 26.97], [-7.65, 2.19, 28.71], [-1.91, 1.11, 6.94], [-3.83, 0.0, 8.51], [-3.83, 2.22, 10.08], [-1.92, 1.11, 13.11], [-3.83, 0.0, 14.69], [-3.83, 2.21, 16.26], [-1.92, 1.11, 19.33], [-3.83, 0.0, 20.91], [-3.83, 2.21, 22.48], [-1.94, 1.17, 25.47], [-3.78, 0.0, 27.0], [-3.82, 2.05, 28.84], [-3.83, 4.43, 6.94], [-5.74, 3.32, 8.51], [-5.75, 5.54, 10.08], [-3.83, 4.43, 13.11], [-5.75, 3.32, 14.69], [-5.75, 5.53, 16.26], [-3.83, 4.43, 19.33], [-5.75, 3.32, 20.91], [-5.75, 5.53, 22.48], [-3.73, 4.39, 25.48], [-5.69, 3.32, 26.98], [-5.56, 5.56, 28.78], [-7.66, 4.43, 6.94], [-9.58, 3.32, 8.51], [-7.66, -4.42, 10.08], [-7.67, 4.43, 13.11], [0.0, 0.0, 14.69], [-7.67, -4.43, 16.26], [-7.67, 4.43, 19.33], [0.0, 0.0, 20.91], [-7.67, -4.43, 22.48], [-7.6, 4.44, 25.46], [-0.02, 0.02, 26.98], [-7.54, -4.36, 28.83], [-7.66, -2.21, 6.94], [-1.91, 3.32, 8.51], [-1.91, 5.54, 10.08], [-7.67, -2.21, 13.11], [-1.92, 3.32, 14.69], [-1.92, 5.53, 16.26], [-7.67, -2.21, 19.33], [-1.92, 3.32, 20.91], [-1.92, 5.53, 22.48], [-7.73, -2.3, 25.47], [-1.91, 3.3, 27.19], [-2.03, 5.57, 28.84], [-1.91, 7.75, 6.94], [-3.83, 6.64, 8.51], [-1.91, -1.1, 10.08], [-1.92, 7.75, 13.11], [-3.83, 6.64, 14.69], [-1.92, -1.11, 16.26], [-1.92, 7.75, 19.33], [-3.83, 6.64, 20.91], [-1.92, -1.11, 22.48], [-1.95, 7.76, 25.45], [-3.82, 6.58, 26.99], [-2.02, -0.99, 28.79], [-5.73, -0.03, 43.57], [-6.4, 3.24, 43.06], [-7.35, 0.59, 43.06], [-9.18, 2.73, 43.06], [-3.8, -2.24, 42.01], [-7.65, 2.19, 41.88], [-6.02, 1.69, 40.78], [-4.09, -0.62, 40.77], [-7.06, -1.14, 40.77], [-5.72, -0.02, 39.75], [-3.81, -2.23, 39.48], [-4.52, 1.02, 38.46], [-5.43, -1.59, 38.46], [-7.24, 0.5, 38.46], [-7.65, 2.19, 37.46], [-5.73, -0.02, 37.15], [-8.85, 1.15, 36.15], [-7.95, 3.76, 36.15], [-6.14, 1.67, 36.15], [-3.81, -2.24, 35.16], [-7.64, 2.19, 34.83], [-7.37, 0.46, 33.86], [-4.51, 1.14, 33.88], [-5.32, -1.69, 33.86], [-5.72, -0.07, 32.78], [-3.81, -2.24, 32.55], [-7.0, -1.11, 31.66], [-6.02, 1.57, 31.66], [-4.15, -0.51, 31.59], [-7.65, 2.19, 31.03], [-2.85, 8.28, 43.57], [-1.61, 1.58, 43.06], [-2.55, -1.07, 43.06], [-4.38, 1.07, 43.06], [-8.6, -0.58, 42.01], [-2.86, 0.53, 41.88], [-1.23, 0.03, 40.78], [-8.88, 1.04, 40.77], [-4.19, 7.16, 40.77], [-2.85, 8.28, 39.75], [-8.6, -0.57, 39.48], [-9.32, 2.68, 38.46], [-2.55, 6.71, 38.46], [-2.44, -1.16, 38.46], [-2.85, 0.53, 37.46], [-2.85, 8.28, 37.15], [-4.06, -0.51, 36.15], [-3.15, 2.1, 36.15], [-1.34, 0.01, 36.15], [-8.6, -0.57, 35.17], [-2.85, 0.54, 34.84], [-2.59, -1.2, 33.86], [-9.29, 2.82, 33.85], [-2.46, 6.65, 33.87], [-2.9, 8.3, 32.78], [-8.64, -0.6, 32.59], [-4.07, 7.16, 31.59], [-1.24, -0.03, 31.66], [-9.0, 1.09, 31.66], [-2.84, 0.5, 30.75], [-1.89, 3.29, 43.57], [-2.57, 6.56, 43.06], [-3.51, 3.91, 43.06], [-5.34, 6.06, 43.06], [-7.64, -5.56, 42.01], [-3.81, 5.51, 41.88], [-2.19, 5.02, 40.78], [-7.92, -3.94, 40.77], [-3.23, 2.18, 40.77], [-1.89, 3.3, 39.75], [-7.65, -5.56, 39.48], [-8.36, -2.3, 38.46], [-1.59, 1.73, 38.46], [-3.4, 3.82, 38.46], [-3.81, 5.51, 37.46], [-1.89, 3.3, 37.15], [-5.02, 4.47, 36.15], [-4.11, 7.08, 36.15], [-2.3, 4.99, 36.15], [-7.64, -5.56, 35.17], [-3.81, 5.51, 34.84], [-3.53, 3.76, 33.89], [-8.35, -2.15, 33.9], [-1.47, 1.65, 33.9], [-1.9, 3.3, 32.8], [-7.65, -5.51, 32.59], [-3.07, 2.16, 31.71], [-2.29, 4.89, 31.71], [-7.99, -3.79, 31.71], [-3.85, 5.51, 30.75], [-6.69, 4.95, 43.57], [-5.44, -1.74, 43.06], [-6.39, -4.39, 43.06], [-8.22, -2.25, 43.06], [-4.76, 2.74, 42.01], [-6.69, -2.79, 41.88], [-5.07, -3.29, 40.78], [-5.05, 4.36, 40.77], [-8.02, 3.84, 40.77], [-6.68, 4.96, 39.75], [-4.77, 2.75, 39.48], [-5.48, 6.01, 38.46], [-6.39, 3.39, 38.46], [-6.28, -4.48, 38.46], [-6.69, -2.79, 37.46], [-6.69, 4.96, 37.15], [-7.89, -3.83, 36.15], [-6.99, -1.22, 36.15], [-5.18, -3.31, 36.15], [-4.78, 2.74, 35.17], [-6.69, -2.79, 34.84], [-6.38, -4.53, 33.88], [-5.45, 6.15, 33.86], [-6.28, 3.3, 33.85], [-6.65, 4.99, 32.78], [-4.73, 2.73, 32.59], [-7.93, 3.92, 31.65], [-5.14, -3.39, 31.6], [-5.11, 4.41, 31.66], [-6.67, -2.76, 30.75]], "largest_force_eV_per_A": 0.056}, "notes_on_the_results": {"warnings": ["The Fermi level has reached r²SCAN's own conduction band, whose carriers hold it back, so the barriers are less sure. The edges are read just behind the relaxed atoms.", "Alone, the slab of Ti₂O₃ has rearranged, moving an atom of Ti by 1.7 Å. Its bare levels are that slab's, and the work is measured against it.", "The joined cell is the search's own, and wasn't started again from the lower bare film, so it may not be the lowest. A lower one would have a higher work, and could have another line-up and dipole.", "The comparison with measurements had each search's own bare slabs and joined cell, so it doesn't test a work that is found this way."], "why_null": "Values of work_of_separation_J_per_m2 that aren't known to be sound are left out."}, "run_times": ["structure search with the learned potential PET-MAD and D3 (204 atoms): 390 s on 16 vCPUs (AMD EPYC).", "r²SCAN+rVV10 potentials and edges of a bulk crystal in our DFT code (3 atoms): 5 s on 16 vCPUs (Intel Xeon).", "HSE06 band edges of a bulk crystal in our DFT code (3 atoms): 6 s on 16 vCPUs (AMD EPYC).", "r²SCAN+rVV10 relaxation of a slab in our DFT code, 2 runs (84 to 204 atoms): 26 to 1,123 s each on 16 vCPUs (AMD EPYC, Intel Xeon).", "r²SCAN+rVV10 single point of a slab in our DFT code (204 atoms): 449 s on 60 vCPUs (Intel Xeon).", "r²SCAN+rVV10 single point of a slab in our DFT code (84 atoms): 81 s on 16 vCPUs (AMD EPYC).", "r²SCAN+rVV10 relaxation of a slab in our DFT code (120 atoms): 664 s on 16 vCPUs (Intel Xeon).", "r²SCAN+rVV10 single point of a slab in our DFT code (120 atoms): 448 s on 16 vCPUs (Intel Xeon).", "r²SCAN+rVV10 relaxation of the film that starts from the table's slab in our DFT code (120 atoms): 244 s on 16 vCPUs (Intel Xeon).", "r²SCAN+rVV10 single point of the film that starts from the table's slab in our DFT code (120 atoms): 418 s on 16 vCPUs (Intel Xeon).", "HSE06 band edges of SnSe₂, at listed points and over the zone, in our DFT code (3 atoms): 13 s on 16 vCPUs (AMD EPYC)."]}